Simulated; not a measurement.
{"property": "local vibrational modes of a defect", "host": "wurtzite GaN", "formula": "GaN", "defect": "P on a site of N paired with a vacancy of Ga", "symbol": "P_N–v_Ga", "charge": "-3", "space_group_of_the_host": "P6_3mc", "series": ["Local modes of P on a site of N paired with another defect, in wurtzite GaN", "Local modes of P_N–v_Ga in wurtzite GaN, by charge", "Local modes of P_N–v_Ga(-3) across hosts"], "method": "Every value is calculated by DFT, and not measured, in the plane-wave PAW program VASP 6.6.1, and is in the meta-GGA r²SCAN unless it's under another method's name. The cell has 72 sites, on the lattice of r²SCAN in our DFT code, with one mean-value k-point, a cutoff of 500 eV and the PAW files Ga_d_GW, N_GW_new and P_GW. Its charge has a uniform background, and its forces no correction for that. Each run began with a rough one in PBEsol, from neutral atoms, whose mismatch in charge can set off a BRMIX warning there. The form and spin that it starts from were the lowest at this charge in HSE06, in a search of many sites, shapes and spins in our DFT code, on an earlier build, in which this charge is stable for some Fermi levels. That leaves out states whose carrier spreads into the host's bands. Such a search misses a lower form in about 4% of cases. r²SCAN relaxed that start, and moved the light atom (P#1) by ±0.02 Å along three axes. The other force constants began as the perfect supercell's in r²SCAN, with guessed springs for new bonds. Those that a local mode needs were then calculated, by further moves along it, until at least 95% of it lay along calculated moves. That analysis is by our own code. To compare methods, the screened hybrid HSE06 and the GGAs PBEsol and RPBE were each set to relax the defect in that cell, and to move it there along the highest of those modes, up to three (only the highest of a degenerate set), allowing for a small change in their shape. All keep that one lattice. Each method's own would change its values. There is no dispersion term, spin–orbit coupling, temperature or zero-point expansion of the lattice.", "lab_check": "For modes of heavier atoms, r²SCAN passed a check against 45 measured lines in semiconductors, with none in an oxide. It found no mode for one. Its harmonic values of the rest were 2.0% off on average and 9% at worst, and its changes between defects in one host were 8% off, with the right sign in 269 of the 270 that were over 3%. HSE06 was about 2% off, and PBEsol and RPBE 3 to 4% too low. Over both H and heavier atoms, 45 isotope shifts were 4.6% off. Most of the measured lines were read in abstracts, reviews and tables, and no mode in a gap of the host's bands was among them.", "known_error": "In 95 defects in oxides, nitrides and other crystals with wide gaps, a cell of about twice this size changed local modes by 0.5% on average and 2.6% at most, but for one that relaxed otherwise. A 2×2×2 k-mesh changed those of about 120 defects by 0.2% on average and 3% at most. Harder PAW files at 950 eV changed 115 defects' modes by 0.5% on average and 7% at most. Moving every atom changed three defects' by at most 0.2%. A mode near a band's edge can count as local in one cell and not in another, and one can be missed if it's weakly localised, above all in a gap, or if it lies mostly on a displaced neighbour. Under 1,000 cm⁻¹ HSE06's values, which come from its forces, are now and then rough. ", "definitions": "A local mode here lies outside the perfect crystal's phonon bands (over 1% above their top, or in a gap and 2.5% clear of them), and has at least 30% of its kinetic energy on the light atoms and their neighbours. The defect's other atoms may have modes of their own, which are given apart, and only where they were calculated and lie over 2% above the bands. The point group is that of the atoms within about 3 Å of the defect, to 0.05 Å. Modes that it makes degenerate are given as one, at their mean, since the cell's shape and its k-points can split them, and can lower the point group too. Wavenumbers are harmonic unless they're called anharmonic, and are for each element's commonest isotope. Whether a mode shows in infrared absorption or Raman scattering isn't calculated. A light atom's force constants and own wavenumbers are with every other atom held, along its three principal axes, and aren't lines of a spectrum. Its quartiles are those of the wavenumbers among which its kinetic energy along that axis is shared once all atoms move. Inside the host's bands these are rough, since they rest mostly on the perfect crystal's force constants, and are no sharp lines. A small v is a vacancy.", "notes": ["In the search this charge was not stable in r²SCAN, so it may not occur in equilibrium."], "structure_in_r²SCAN": {"shape": "One P lies 0.57 Å from a 4-fold site of N, with 3 Ga at 2.23 to 2.24 Å. A 4-fold site of Ga is empty, 1.37 Å from the P.", "point_group": "Cs", "atoms_Å": {"P#1": "0.000 0.000 0.000", "Ga#2": "1.625 1.443 0.487", "Ga#3": "-1.628 1.447 0.487", "Ga#4": "-0.001 0.489 -2.191"}, "largest_force_left_eV/Å": 0.01}, "electrons_in_r²SCAN": {"net_spin_μB": 0, "least_gap_within_one_spin_at_the_k_point_eV": 2.19, "energies_of_other_net_spins_above_it_unrelaxed_eV": {"2 μB": 2.27}}, "top_of_the_host's_phonon_bands_in_r²SCAN": "742 cm⁻¹, from the force constants of a perfect cell of 156 sites. Those lack the long-range field of the longest longitudinal optical waves, which may lie higher, or in a gap. Without that field a gap among the optical bands can also close, and a mode in it then isn't listed.", "local_modes": [{"r²SCAN_wavenumber_cm⁻¹": 433, "degeneracy": 1, "lies": "in the gap between the host's phonon bands, from 342 to 538 cm⁻¹", "shares_of_its_kinetic_energy": {"P#1": 0.72, "Ga#2": 0.12, "Ga#4": 0.09}, "moves_for_a_longest_of_1": {"P#1": "-0.33 -0.46 -0.83", "Ga#2": "0.19 0.19 0.08", "Ga#3": "-0.05 0.07 0.05", "Ga#4": "0.01 -0.06 0.23"}, "changes_of_bonds_with_those_moves": {"P#1–Ga#2": 1.0, "P#1–Ga#3": 0.33, "P#1–Ga#4": -0.94}, "direction_of_P#1's_move": "34° from the c axis", "by_method_cm⁻¹": {"r²SCAN": 433, "HSE06": 430, "PBEsol": 409, "RPBE": 415}, "methods'_range_as_%_of_their_mean": 5.7}, {"r²SCAN_wavenumber_cm⁻¹": 428, "degeneracy": 1, "lies": "in the gap between the host's phonon bands, from 342 to 538 cm⁻¹", "shares_of_its_kinetic_energy": {"P#1": 0.72, "Ga#3": 0.16, "Ga#2": 0.07}, "moves_for_a_longest_of_1": {"P#1": "0.94 -0.12 -0.31", "Ga#2": "-0.17 -0.13 -0.02", "Ga#3": "-0.23 0.20 0.07", "Ga#4": "-0.04 -0.02 0.09"}, "changes_of_bonds_with_those_moves": {"P#1–Ga#2": -0.75, "P#1–Ga#3": 1.15, "P#1–Ga#4": -0.38}, "direction_of_P#1's_move": "72° from the c axis", "by_method_cm⁻¹": {"r²SCAN": 428, "HSE06": 426, "PBEsol": 404, "RPBE": 407}, "methods'_range_as_%_of_their_mean": 5.9}, {"r²SCAN_wavenumber_cm⁻¹": 400, "degeneracy": 1, "lies": "in the gap between the host's phonon bands, from 342 to 538 cm⁻¹", "shares_of_its_kinetic_energy": {"P#1": 0.5, "Ga#4": 0.15, "Ga#3": 0.11, "Ga#2": 0.08}, "moves_for_a_longest_of_1": {"P#1": "0.05 -0.86 0.50", "Ga#2": "0.20 0.18 0.04", "Ga#3": "-0.22 0.21 0.05", "Ga#4": "0.00 0.11 -0.35"}, "changes_of_bonds_with_those_moves": {"P#1–Ga#2": 0.69, "P#1–Ga#3": 0.8, "P#1–Ga#4": 1.05}, "direction_of_P#1's_move": "60° from the c axis", "by_method_cm⁻¹": {"r²SCAN": 400, "HSE06": 399, "PBEsol": 382, "RPBE": 393}, "methods'_range_as_%_of_their_mean": 4.5}], "light_atoms_in_r²SCAN": [{"atom": "P#1", "neighbours_Å": {"Ga#2": 2.227, "Ga#3": 2.232, "Ga#4": 2.245}, "principal_axes": [{"axis": "0.14 0.39 0.91", "force_constant_eV/Å²": 17.9, "own_wavenumber_cm⁻¹": 396, "quartiles_cm⁻¹": [430, 430, 430]}, {"axis": "-0.99 0.03 0.14", "force_constant_eV/Å²": 17.0, "own_wavenumber_cm⁻¹": 386, "quartiles_cm⁻¹": [300, 430, 430]}, {"axis": "-0.03 0.92 -0.39", "force_constant_eV/Å²": 12.1, "own_wavenumber_cm⁻¹": 326, "quartiles_cm⁻¹": [170, 400, 400]}]}], "bonds_by_method_Å": {"mean from P#1 to Ga#2, Ga#3 and Ga#4": {"r²SCAN": 2.234, "HSE06": 2.242, "PBEsol": 2.251, "RPBE": 2.253}}, "host_crystal": {"primitive_cell_Å": ["3.1839 0.0000 0.0000", "-1.5920 2.7574 0.0000", "0.0000 0.0000 5.1846"], "supercell_matrices": {"72 sites": [[-2, 1, 1], [2, -1, 1], [3, 3, 1]]}}, "run_times": ["r²SCAN relaxation, force constants and local modes, in VASP, in the small cell (71 atoms): 5,163 s on 16 vCPUs (AMD EPYC).", "HSE06 relaxation and displacements, in VASP, in the small cell (71 atoms): 2,503 s on 32 vCPUs (AMD EPYC).", "PBEsol relaxation and displacements, in VASP, in the small cell (71 atoms): 451 s on 16 vCPUs (AMD EPYC).", "RPBE relaxation and displacements, in VASP, in the small cell (71 atoms): 648 s on 16 vCPUs (AMD EPYC).", "r²SCAN single point at another spin, in VASP, in the small cell (71 atoms): 367 s on 16 vCPUs (AMD EPYC)."]}